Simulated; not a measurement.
{"formula": "CsAg2AtCl2", "space_group": "P2_1/m", "property": "orbital make-up of the electronic states", "method": {"name": "r²SCAN+rVV10, with Löwdin's projections of the states", "program": "our DFT code", "known_error": "In our tests on 61 crystals, our DFT code and VASP agreed within 0.05 eV on a centre and 1 point on a share nine times in ten, but another choice of orbitals often changes a share by 10 to 60% of itself, and typically moves a centre by 0.1 eV, or by 0.3 for an early metal's d and 0.7 for a metal's p."}, "notes": ["Our DFT code projects the states on free atoms' orbitals, made orthogonal by Löwdin's method, and our own script averages over energy, so counts and shares are approximate.", "A shell's centre is the mean energy of the middle 80% of its filled states, over all its element's atoms, and its marks are the means around their 10% and 90% points. Its count includes its share of the bonds, so a formally empty shell has one too.", "Energies are from the valence-band top, and states are counted down to −12 eV, or −17 for Cs 5p, At 6p and Cl 3p. A shell may have gaps between its marks, so its centre is a mean and needn't be a level. Weight in a distant band can pull a mark far out, and the centre too.", "The shares of the highest filled and the lowest empty state are means over any states that are degenerate with them. Those within 0.3 eV can differ, since a flatter band nearby can outweigh that state.", "The empty d shell of Cs isn't projected on, so the other atoms' shares take in part of that weight.", "These states are calculated without spin–orbit coupling, which would split At 6p and Cs 5p.", "The remaining notes are on the crystal's structure and ground state.", "Nearly all the compounds of At from which the hull is built are copies of like elements' compounds, so a missing competing phase is likelier than usual.", "Spin–orbit coupling, left out unless a result names it, is strong in At. In our r²SCAN tests it raised four astatides' formation energies by 0.2 eV per At atom, lowered KAtF₄'s by as much, and narrowed the astatides' gaps by up to 0.9 eV.", "r²SCAN+rVV10 puts Cu's and Ag's filled d levels too high, so such a compound's gap is typically 1 to 2 eV too narrow, and can close.", "With spin–orbit coupling a gap in r²SCAN+rVV10 is usually too narrow, so it needn't be nearer the real one than the gap without."], "caution": "Some of these results are doubtful; see the notes after them.", "structure": {"cell": {"a": 7.523, "b": 5.786, "c": 9.255, "beta": 108.86}, "sites": [["Cs", "2e", 0.1711, 0.25, 0.3783], ["Ag", "4f", 0.3939, 0.5016, 0.8442], ["At", "2e", 0.7545, 0.25, 0.9303], ["Cl", "2e", 0.0938, 0.25, 0.7221], ["Cl", "2e", 0.6358, 0.25, 0.398]], "relaxed_in": "r²SCAN+rVV10", "starting_structure": "a guess, made by putting other elements into another crystal's structure, with its cell estimated from like compounds, by learned potentials and a fit to DFT's volumes"}, "values": {"filled_shells": {"Cs 5p": {"electrons_per_atom": 6.0, "centre_eV": -6.97, "lower_mark_eV": -7.1, "upper_mark_eV": -6.7}, "Ag 4d": {"electrons_per_atom": 9.9, "centre_eV": -2.69, "lower_mark_eV": -3.8, "upper_mark_eV": -0.8}, "At 6p": {"electrons_per_atom": 5.3, "centre_eV": -1.65, "lower_mark_eV": -3.9, "upper_mark_eV": -0.2}, "Cl 3p": {"electrons_per_atom": 5.7, "centre_eV": -2.03, "lower_mark_eV": -3.7, "upper_mark_eV": -0.5}}, "shares_within_0.3_eV_of_the_valence_band_top_percent": {"At 6p": 50, "Ag 4d": 26, "Cl 3p": 22, "the rest": 2}, "shares_within_0.3_eV_of_the_conduction_band_bottom_percent": {"At 6p": 24, "Cl 3p": 6, "Ag 4d": 2, "the rest": 68}, "shares_of_the_highest_filled_state_percent": {"At 6p": 57, "Ag 4d": 27, "Cl 3p": 15, "the rest": 1}, "shares_of_the_lowest_empty_state_percent": {"At 6p": 22, "Cl 3p": 4, "Ag 4d": 2, "the rest": 71}}, "ground_state": {"method": "r²SCAN+rVV10", "program": "our DFT code", "energy_above_hull_meV_per_atom": 2, "magnetic_order": "none"}, "notes_on_the_results": {"notes": ["The highest energy at which Cs 5p holds most of the states is −6.85 eV, and the next band begins 2.30 eV above that.", "The rest of the states lies in shells that aren't named, such as most elements' outer s, or in no orbital, as between the atoms. At the conduction-band bottom it is so large that the named shells are a poor description. Most metals' empty p shells aren't projected on, so their neighbours' counts and shares take in part of that weight."]}, "run_times": {"this_property": ["Our DFT code, r²SCAN+rVV10 single point with density of states (12 atoms, 60 k-points, 560-point k-mesh for the density of states): 58 s on 16 vCPUs (Intel Xeon)."]}}